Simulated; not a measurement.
{"series": "Adsorption of the compounds MBr4 on β-Si₃N₄(0001) with 6.0 NH₂ and 6.0 NH per nm²", "what_changes": "the central atom M", "about": "These values are gathered from the members' own records, and the series may have further members that aren't given here. A pair of members is compared in the methods that have both. The methods disagree on it if two put it in opposite orders, each by more than any stated margin, and it's otherwise too close to tell if one is within that margin. Signs are counted likewise. A percentage is null where the mean size is within the margin. Agreement between methods doesn't show that they're right.", "quantities": [{"quantity": "adsorption energy, in eV", "methods_and_checks": ["Plane-wave PAW DFT, with one adsorbate in a periodic slab's cell. A learned potential proposed the poses, r²SCAN+rVV10 relaxed the best, and the other functionals took its lowest structure, which they relaxed again on metals and left as it was elsewhere, so another form may be lower in them. Each value is for the lowest structure found in which the adsorbate stays whole, counted from the clean slab and the free adsorbate, and is negative for binding. A member that reacted in every start, or in effect in its lowest structure, is missing. Reactions weren't searched for and no barrier was calculated, so a member with no remark on a lower product may be only metastable too. Members can also differ in their cell, as each one's coverage shows, and unlike surfaces in their slab's thickness and in how fully they're ended."], "members": [{"member": "SiBr4", "note": "0.7 per nm²; no bond to the surface; its class is unchecked against measurements", "r²SCAN+rVV10": -0.43, "rev-vdW-DF2": -0.37, "RPBE-D3": -0.46, "HSE06-D3": -0.56, "ωB97M-V": -0.48}, {"member": "TiBr4", "note": "0.7 per nm²; Ti bonded to the surface's N at 1.85 Å, hydrogen-bonded, with 1 N–H bond of the slab opened; its class is unchecked against measurements", "r²SCAN+rVV10": -1.25, "rev-vdW-DF2": -1.03, "RPBE-D3": -1.16, "HSE06-D3": -1.66, "ωB97M-V": -1.34}, {"member": "HfBr4", "note": "0.7 per nm²; Hf bonded to the surface's N at 1.99 Å, hydrogen-bonded, with 1 N–H bond of the slab opened; its class is unchecked against measurements", "r²SCAN+rVV10": -1.62, "rev-vdW-DF2": -1.39, "RPBE-D3": -1.49, "HSE06-D3": -1.98, "ωB97M-V": -1.68}], "agreement": {"margin": 0.05, "all methods": {"on_each_member's_sign": {"agree": 3, "disagree": 0}, "on_each_pair's_order": {"agree": 3, "disagree": 0}}, "rev-vdW-DF2 against r²SCAN+rVV10": {"on_each_member's_sign": {"agree": 3, "disagree": 0}, "on_each_pair's_order": {"agree": 3, "disagree": 0}, "mean_difference": 0.17, "mean_absolute_difference_as_percent_of_the_mean_size": 15.5, "mean_absolute_difference_in_changes_between_members_as_percent_of_their_mean_size": 14.3}, "RPBE-D3 against r²SCAN+rVV10": {"on_each_member's_sign": {"agree": 3, "disagree": 0}, "on_each_pair's_order": {"agree": 3, "disagree": 0}, "mean_difference": 0.0633, "mean_absolute_difference_as_percent_of_the_mean_size": 7.6, "mean_absolute_difference_in_changes_between_members_as_percent_of_their_mean_size": 13.4}, "HSE06-D3 against r²SCAN+rVV10": {"on_each_member's_sign": {"agree": 3, "disagree": 0}, "on_each_pair's_order": {"agree": 3, "disagree": 0}, "mean_difference": -0.3, "mean_absolute_difference_as_percent_of_the_mean_size": 27.3, "mean_absolute_difference_in_changes_between_members_as_percent_of_their_mean_size": 23.5}, "ωB97M-V against r²SCAN+rVV10": {"on_each_member's_sign": {"agree": 3, "disagree": 0}, "on_each_pair's_order": {"agree": 3, "disagree": 0}, "mean_difference": -0.0667, "mean_absolute_difference_as_percent_of_the_mean_size": 6.1, "mean_absolute_difference_in_changes_between_members_as_percent_of_their_mean_size": 3.4}}}]}